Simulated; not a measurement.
{"material": "R-3c Ti₂O₃(0001) on P2₁/c As₂Se₃(010)", "family": "metals on semiconductors and insulators", "design": {"substrate": "As2Se3", "film": "Ti2O3", "fit": 1}, "method": "One abrupt interface between two stoichiometric slabs in vacuum, at 0 K, with the film strained to the substrate. Indices are on the axes of each space group's standard setting. Each crystal was relaxed beforehand in r²SCAN+rVV10 in VASP. The learned potential PET-MAD ranked its faces and endings, and with D3 chose the arrangement, and but for magnetic metals and some other magnets set the film's thinning and inner displacements and each slab's far face, which DFT holds as they are. r²SCAN+rVV10 in our DFT code (PAW, 480 eV, dipole correction) relaxed up to 6 Å on each side of the interface, and the same atoms of each slab alone, for up to three pairs of endings. The values are those of the pair with the highest work of separation less the cost of its two cuts, which is the potential's less what the bare slabs gain in DFT. Band edges are those of the unstrained bulk crystals in HSE06, plus any spin–orbit shift from r²SCAN in VASP, lined up by the atoms' potentials in each slab's middle, and followed to the interface along any field there.", "check_against_measurements": {"summary": "The barriers were compared with published measurements on 249 pairs, whatever face was measured and with a pair's two barriers related by its measured gap, and were 0.45 eV off for electrons and 0.53 for holes (root mean square), with the largest misses on wide gaps. Their differences between two substrates under one metal beat predicting none, though for electrons only narrowly without the gaps of over 5 eV, but those between two metals on one substrate didn't: they were 0.44 eV off against 0.38, though 70% of those measured at 0.2 eV or more had the right sign. The works were compared with those of 62 pairs, mostly from liquid drops on ceramics or glass and then raised by 28% (the median by which the solid metals' calculated surface energies exceed their liquids' measured surface tensions), and were 0.76 J/m² too high on average, most of all on nitrides, SiC and diamond, and their differences were worse than predicting none (1.04 against 0.54 J/m²). The dipole is unchecked. Where two metals' barriers were calculated to differ by 0.65 eV or more, the measured difference was typically a third of that, so a ranking of metals is the calculation's, and may not hold in real contacts. The 25 electron barriers that were calculated at 0.6 eV or less, with 1.5 eV or more for holes, were 0.5 eV too low on average. About a fifth of the library was added after this comparison: most of its magnets, ordered alloys and semimetals, every crystal of over 24 atoms, and those with Pr, Nd or a noble gas. Eleven electron barriers with those metals, seven of them Cr's, were then 0.77 eV off, or 0.43 without Cr on BN, which was 2.2 eV too low. Three more were stopped unfinished.", "properties": {"electron barrier": {"bar": "missed, with an error in a change of substrate of 0.63 eV, against a bar of 0.40 and 1.31 for predicting no change", "least_change_taken_as_resolved": "0.65 eV"}, "hole barrier": {"bar": "missed, with an error in a change of substrate of 0.80 eV, against a bar of 0.40 and 1.71 for predicting no change", "least_change_taken_as_resolved": "0.8 eV"}}, "failed": {"a barrier's change between two metals on one substrate": "an error of 0.44 eV, against a bar of 0.40 and 0.38 for predicting no change", "work of separation": "an error in a change of 1.04 J/m², against a bar of 0.45 and 0.54 for predicting no change"}}, "known_limit": "Against measurements of liquid metals on crystals with a gap, this method's works of separation did worse than predicting no change. They are those of ideal, clean faces, and can be many times the measured ones, above all on diamond, SiC and nitrides.", "warnings": ["Nothing tests how far the two crystals would react in time, or whether this interface could be grown. Other faces, endings or oxygen contents can give very different values."], "caution": "Some of these results are doubtful; see the notes after them.", "substrate": {"formula": "As2Se3", "space_group": "P2_1/c", "lattice_lengths_A": [4.306, 9.982, 12.828], "face": "(010)", "cells_in_the_ending": 1, "outer_planes_before_relaxing": "Se₂, As₂Se at 1.0 Å, As₂Se at 2.2 Å, Se₂ at 3.0 Å", "on_the_relaxed_bare_face": "each element's outermost atom lies at a depth of 0.0 Å for Se and 0.8 Å for As", "hse06_gap_eV": 1.96, "r2scan_rvv10_gap_without_spin_orbit_coupling_eV": 1.47, "spin_orbit_coupling_included": true, "bare_ionisation_energy_eV": 5.66, "bare_electron_affinity_eV": 3.69}, "film": {"formula": "Ti2O3", "space_group": "R-3c", "lattice_lengths_A": [5.09, 5.09, 13.769], "face": "(0001)", "cells_in_the_ending": 1, "outer_planes_before_relaxing": "Ti, O₃ at 1.0 Å, Ti at 2.0 Å, Ti at 2.3 Å", "on_the_relaxed_bare_face": "each element's outermost atom lies at a depth of 0.0 Å for Ti and 0.6 Å for O", "note": "The lattice lengths are the unstrained crystal's, and the bare levels the strained film's.", "bare_work_function_eV": 3.53}, "fit": "5 cells of Ti₂O₃(0001) on 2 of As₂Se₃(010), with [10-10] along [100], in 104.4 Å² and 250 atoms; the film is strained by −2.2% and −4.8% in the plane and +4.7% along its normal", "values": {"electron_barrier_eV": 0.68, "hole_barrier_eV": 1.29, "work_of_separation_J_per_m2": 1.71, "shortest_distance_across_A": 2.54, "interface_dipole_eV": -0.84}, "standard_errors": {}, "definitions": {"electron_barrier_eV": "The substrate's conduction edge less the Fermi level.", "hole_barrier_eV": "The Fermi level less the substrate's valence edge.", "work_of_separation_J_per_m2": "The energy to part the interface into two relaxed slabs, with the film still strained.", "shortest_distance_across_A": "The shortest distance between an atom of the substrate and one of the film.", "interface_dipole_eV": "How far joining raises the film's levels against the substrate's, from where a common vacuum level puts them."}, "search": ["the learned potential PET-MAD, with D3's dispersion, relaxed 32 placings, and has a work of separation of 1.77 J/m² for this one", "As₂Se₃ ends, before relaxing and in one cell of its face, in Se₂, As₂Se at 1.0 Å, As₂Se at 2.2 Å, Se₂ at 3.0 Å", "Ti₂O₃ ends, before relaxing and in one cell of its face, in Ti, O₃ at 1.0 Å, Ti at 2.0 Å, Ti at 2.3 Å"], "other_endings": [], "bonding": "shortest distance across 2.54 Å (Ti–Se, the film's atom first); contacts within 1.17 times their covalent radii and 0.7 Å of both atoms' shortest: Ti–Se 7.7 per nm² at 2.54–3.19 Å, Ti–As 2.9 per nm² at 2.66–2.75 Å", "structure": {"cell_A": [[-8.613, 0.0, 0.0], [-4.197, -12.122, 0.0], [0.0, 0.0, 51.2]], "symbols": "Se Se As As Se Se As As Se Se Se Se As As Se Se As As Se Se Se Se As As Se Se As As Se Se Se Se As As Se Se As As Se Se Se Se As As Se Se As As Se Se Se Se As As Se Se As As Se Se Se Se As As Se Se As As Se Se Se Se As As Se Se As As Se Se Se Se As As Se Se As As Se Se Se Se As As Se Se As As Se Se Ti O O O Ti Ti O O O Ti Ti O O O Ti Ti O O O Ti Ti O O O Ti Ti O O O Ti Ti O O O Ti Ti O O O Ti Ti O O O Ti Ti O O O Ti Ti O O O Ti Ti O O O Ti Ti O O O Ti Ti O O O Ti Ti O O O Ti Ti O O O Ti Ti O O O Ti Ti O O O Ti Ti O O O Ti Ti O O O Ti Ti O O O Ti Ti O O O Ti Ti O O O Ti Ti O O O Ti Ti O O O Ti Ti O O O Ti Ti O O O Ti Ti O O O Ti Ti O O O Ti Ti O O O Ti", "substrate_atoms": 100, "positions_from_the_learned_potential_A": [[-6.19, -1.75, 6.55], [-6.12, -7.16, 6.7], [-4.65, -0.07, 7.4], [-4.56, -8.83, 7.54], [-8.17, -4.48, 7.59], [-5.97, -10.55, 8.53], [-6.76, -2.78, 8.63], [-6.76, -6.1, 8.75], [-8.33, -1.12, 9.45], [-8.29, -7.8, 9.63], [-4.38, -4.2, 11.53], [-4.33, -10.94, 11.81], [-5.89, -5.93, 12.38], [-5.9, -9.26, 12.6], [-6.7, -1.47, 12.64], [-4.49, -7.53, 13.6], [-8.1, -3.2, 13.65], [-7.99, -11.99, 13.87], [-6.53, -4.88, 14.43], [-6.48, -10.26, 14.71], [-6.33, -1.86, 16.52], [-6.28, -7.25, 16.81], [-4.82, -0.13, 17.37], [-4.71, -8.92, 17.59], [-8.32, -4.59, 17.63], [-6.11, -10.65, 18.59], [-6.91, -2.86, 18.64], [-6.92, -6.2, 18.86], [-8.48, -1.18, 19.42], [-8.43, -7.92, 19.71], [-4.38, -4.2, 21.51], [-4.33, -10.94, 21.8], [-5.89, -5.93, 22.36], [-5.9, -9.26, 22.58], [-6.7, -1.47, 22.62], [-4.49, -7.53, 23.58], [-8.1, -3.2, 23.63], [-7.99, -11.99, 23.85], [-6.53, -4.88, 24.41], [-6.48, -10.26, 24.7], [-5.78, -2.31, 26.94], [-6.36, -6.89, 27.12], [-4.16, -0.57, 27.46], [-4.93, -8.77, 27.45], [-8.78, -5.01, 29.02], [-6.22, -10.69, 28.58], [-6.5, -3.23, 29.0], [-5.59, -5.52, 29.0], [-8.63, -1.2, 29.4], [-8.19, -8.33, 29.68], [-1.88, -1.75, 6.55], [-10.43, -7.16, 6.7], [-0.34, -0.07, 7.4], [-8.87, -8.83, 7.54], [-3.87, -4.48, 7.59], [-10.28, -10.55, 8.53], [-2.45, -2.78, 8.63], [-2.45, -6.1, 8.75], [-4.03, -1.12, 9.45], [-3.98, -7.8, 9.63], [-8.69, -4.2, 11.53], [-8.63, -10.94, 11.81], [-10.19, -5.93, 12.38], [-10.2, -9.26, 12.6], [-2.39, -1.47, 12.64], [-8.8, -7.53, 13.6], [-3.8, -3.2, 13.65], [-12.29, -11.99, 13.87], [-2.23, -4.88, 14.43], [-10.78, -10.26, 14.71], [-2.02, -1.86, 16.52], [-10.58, -7.25, 16.81], [-0.52, -0.13, 17.37], [-9.01, -8.92, 17.59], [-4.01, -4.59, 17.63], [-10.42, -10.65, 18.59], [-2.61, -2.86, 18.64], [-2.62, -6.2, 18.86], [-4.18, -1.18, 19.42], [-4.12, -7.92, 19.71], [-8.69, -4.2, 21.51], [-8.63, -10.94, 21.8], [-10.19, -5.93, 22.36], [-10.2, -9.26, 22.58], [-2.39, -1.47, 22.62], [-8.8, -7.53, 23.58], [-3.8, -3.2, 23.63], [-12.29, -11.99, 23.85], [-2.23, -4.88, 24.41], [-10.78, -10.26, 24.7], [-2.21, -1.56, 26.35], [-10.42, -7.57, 26.85], [-0.59, -0.09, 27.29], [-8.99, -9.36, 27.67], [-3.5, -4.92, 28.07], [-10.42, -10.74, 29.02], [-1.76, -3.05, 29.2], [-10.69, -6.64, 29.01], [-3.66, -1.15, 29.74], [-4.18, -8.37, 29.64], [-7.13, -9.45, 44.65], [-2.83, -0.51, 44.01], [-5.66, -10.3, 44.1], [-8.69, -0.58, 44.04], [-8.57, -7.11, 42.93], [-5.57, -11.82, 42.81], [-7.07, -11.15, 41.69], [-8.5, -8.66, 41.61], [-5.52, -8.68, 41.65], [-7.01, -9.46, 40.58], [-8.45, -7.06, 40.33], [-8.34, -10.23, 39.24], [-7.0, -7.92, 39.25], [-5.63, -10.23, 39.26], [-5.53, -11.9, 38.19], [-6.99, -9.47, 37.91], [-4.18, -11.14, 36.86], [-1.32, -1.33, 36.85], [-6.89, -11.14, 36.84], [-8.44, -7.03, 35.79], [-5.52, -11.91, 35.52], [-5.47, -10.22, 34.44], [-8.36, -10.34, 34.54], [-7.09, -7.82, 34.47], [-6.98, -9.51, 33.35], [-8.48, -7.01, 33.16], [-5.63, -8.63, 32.25], [-6.94, -11.05, 32.1], [-8.46, -8.75, 32.35], [-5.57, -11.91, 31.17], [-2.85, -7.03, 44.65], [-11.35, -10.21, 44.01], [-9.98, -7.87, 44.1], [-8.6, -10.28, 44.04], [-4.29, -4.69, 42.93], [-9.9, -9.4, 42.81], [-11.4, -8.72, 41.69], [-4.22, -6.23, 41.61], [-9.85, -6.26, 41.65], [-2.72, -7.04, 40.58], [-4.16, -4.64, 40.33], [-4.06, -7.81, 39.24], [-2.72, -5.49, 39.25], [-9.96, -7.8, 39.26], [-9.86, -9.47, 38.19], [-2.71, -7.04, 37.91], [-8.5, -8.71, 36.86], [-9.85, -11.03, 36.85], [-11.22, -8.72, 36.84], [-4.15, -4.62, 35.81], [-9.87, -9.46, 35.51], [-9.84, -7.76, 34.49], [-4.08, -7.9, 34.45], [-2.78, -5.41, 34.5], [-2.68, -7.02, 33.29], [-4.13, -4.62, 33.18], [-9.92, -6.2, 32.12], [-11.23, -8.64, 32.1], [-4.13, -6.28, 32.1], [-9.84, -9.49, 31.21], [-2.89, -2.18, 44.65], [-2.78, -5.36, 44.01], [-1.42, -3.02, 44.1], [-8.65, -5.43, 44.04], [-8.53, -11.96, 42.93], [-9.94, -4.55, 42.81], [-2.83, -3.87, 41.69], [-4.26, -1.38, 41.61], [-1.28, -1.41, 41.65], [-2.77, -2.19, 40.58], [-8.4, -11.91, 40.33], [-4.1, -2.96, 39.24], [-2.76, -0.64, 39.25], [-1.39, -2.95, 39.26], [-9.9, -4.62, 38.19], [-2.75, -2.19, 37.91], [-8.55, -3.86, 36.86], [-9.89, -6.18, 36.85], [-2.65, -3.87, 36.84], [-8.42, -11.9, 35.81], [-9.87, -4.64, 35.51], [-1.2, -2.93, 34.46], [-4.12, -3.06, 34.52], [-2.84, -0.54, 34.5], [-2.7, -2.23, 33.38], [-8.39, -11.86, 33.18], [-1.37, -1.32, 32.21], [-2.66, -3.79, 32.2], [-4.15, -1.48, 32.35], [-9.76, -4.5, 31.32], [-7.18, -4.6, 44.65], [-7.07, -7.79, 44.01], [-5.7, -5.45, 44.1], [-4.32, -7.85, 44.04], [-8.62, -2.27, 42.93], [-5.62, -6.97, 42.81], [-7.11, -6.3, 41.69], [-8.54, -3.81, 41.61], [-5.57, -3.83, 41.65], [-7.05, -4.61, 40.58], [-8.49, -2.21, 40.33], [-8.38, -5.38, 39.24], [-7.05, -3.07, 39.25], [-5.68, -5.38, 39.26], [-5.57, -7.05, 38.19], [-7.04, -4.62, 37.91], [-4.22, -6.29, 36.86], [-5.56, -8.6, 36.85], [-6.93, -6.3, 36.84], [-8.48, -2.18, 35.78], [-5.56, -7.09, 35.5], [-5.52, -5.37, 34.47], [-8.39, -5.46, 34.45], [-7.11, -2.96, 34.43], [-6.93, -4.61, 33.29], [-8.42, -2.07, 33.15], [-5.57, -3.8, 32.09], [-7.02, -6.2, 32.11], [-8.34, -3.77, 32.13], [-5.56, -7.06, 31.29], [-11.42, -11.88, 44.65], [-7.11, -2.94, 44.01], [-5.74, -0.6, 44.1], [-4.36, -3.0, 44.04], [-4.25, -9.54, 42.93], [-5.66, -2.12, 42.81], [-7.15, -1.45, 41.69], [-4.17, -11.08, 41.61], [-9.81, -11.11, 41.65], [-11.29, -11.88, 40.58], [-4.12, -9.49, 40.33], [-8.43, -0.54, 39.24], [-11.29, -10.34, 39.25], [-5.72, -0.53, 39.26], [-5.61, -2.2, 38.19], [-11.28, -11.89, 37.91], [-4.26, -1.44, 36.86], [-5.61, -3.75, 36.85], [-6.97, -1.45, 36.84], [-4.1, -9.45, 35.77], [-5.61, -2.18, 35.5], [-5.6, -0.49, 34.46], [-8.43, -0.58, 34.49], [-11.35, -10.23, 34.45], [-11.31, -11.88, 33.25], [-4.06, -9.49, 33.14], [-9.81, -11.08, 32.16], [-6.96, -1.35, 32.04], [-4.13, -11.13, 32.02], [-5.53, -2.17, 31.24]], "relaxed_positions_A": [[-6.19, -1.75, 6.55], [-6.12, -7.16, 6.7], [-4.65, -0.07, 7.4], [-4.56, -8.83, 7.54], [-8.17, -4.48, 7.59], [-5.97, -10.55, 8.53], [-6.76, -2.78, 8.63], [-6.76, -6.1, 8.75], [-8.33, -1.12, 9.45], [-8.29, -7.8, 9.63], [-4.38, -4.2, 11.53], [-4.33, -10.94, 11.81], [-5.89, -5.93, 12.38], [-5.9, -9.26, 12.6], [-6.7, -1.47, 12.64], [-4.49, -7.53, 13.6], [-8.1, -3.2, 13.65], [-7.99, -11.99, 13.87], [-6.53, -4.88, 14.43], [-6.48, -10.26, 14.71], [-6.33, -1.86, 16.52], [-6.28, -7.25, 16.81], [-4.82, -0.13, 17.37], [-4.71, -8.92, 17.59], [-8.32, -4.59, 17.63], [-6.11, -10.65, 18.59], [-6.91, -2.86, 18.64], [-6.92, -6.2, 18.86], [-8.48, -1.18, 19.42], [-8.43, -7.92, 19.71], [-4.38, -4.2, 21.51], [-4.33, -10.94, 21.8], [-5.89, -5.93, 22.36], [-5.9, -9.26, 22.58], [-6.7, -1.47, 22.62], [-4.49, -7.53, 23.58], [-8.1, -3.2, 23.63], [-7.99, -11.99, 23.85], [-6.53, -4.88, 24.41], [-6.48, -10.26, 24.7], [-5.82, -2.3, 26.86], [-6.38, -6.91, 27.11], [-4.19, -0.59, 27.41], [-4.92, -8.78, 27.43], [-8.8, -4.99, 29.0], [-6.22, -10.69, 28.51], [-6.55, -3.24, 28.91], [-5.68, -5.57, 29.01], [-8.68, -1.17, 29.4], [-8.21, -8.34, 29.65], [-1.88, -1.75, 6.55], [-10.43, -7.16, 6.7], [-0.34, -0.07, 7.4], [-8.87, -8.83, 7.54], [-3.87, -4.48, 7.59], [-10.28, -10.55, 8.53], [-2.45, -2.78, 8.63], [-2.45, -6.1, 8.75], [-4.03, -1.12, 9.45], [-3.98, -7.8, 9.63], [-8.69, -4.2, 11.53], [-8.63, -10.94, 11.81], [-10.19, -5.93, 12.38], [-10.2, -9.26, 12.6], [-2.39, -1.47, 12.64], [-8.8, -7.53, 13.6], [-3.8, -3.2, 13.65], [-12.29, -11.99, 13.87], [-2.23, -4.88, 14.43], [-10.78, -10.26, 14.71], [-2.02, -1.86, 16.52], [-10.58, -7.25, 16.81], [-0.52, -0.13, 17.37], [-9.01, -8.92, 17.59], [-4.01, -4.59, 17.63], [-10.42, -10.65, 18.59], [-2.61, -2.86, 18.64], [-2.62, -6.2, 18.86], [-4.18, -1.18, 19.42], [-4.12, -7.92, 19.71], [-8.69, -4.2, 21.51], [-8.63, -10.94, 21.8], [-10.19, -5.93, 22.36], [-10.2, -9.26, 22.58], [-2.39, -1.47, 22.62], [-8.8, -7.53, 23.58], [-3.8, -3.2, 23.63], [-12.29, -11.99, 23.85], [-2.23, -4.88, 24.41], [-10.78, -10.26, 24.7], [-2.2, -1.57, 26.33], [-10.48, -7.52, 26.89], [-0.57, -0.08, 27.27], [-9.01, -9.32, 27.62], [-3.57, -4.89, 28.19], [-10.45, -10.71, 28.96], [-1.78, -3.05, 29.2], [-10.77, -6.69, 29.08], [-3.75, -1.16, 29.69], [-4.19, -8.38, 29.62], [-7.13, -9.46, 44.65], [-2.83, -0.52, 44.0], [-5.65, -10.3, 44.09], [-8.69, -0.58, 44.03], [-8.57, -7.12, 42.93], [-5.57, -11.83, 42.8], [-7.06, -11.15, 41.68], [-8.5, -8.66, 41.61], [-5.52, -8.69, 41.64], [-7.0, -9.47, 40.58], [-8.44, -7.07, 40.32], [-8.34, -10.24, 39.23], [-7.0, -7.92, 39.25], [-5.63, -10.23, 39.25], [-5.52, -11.9, 38.19], [-6.99, -9.47, 37.9], [-4.17, -11.14, 36.85], [-1.32, -1.33, 36.84], [-6.88, -11.15, 36.84], [-8.44, -7.05, 35.81], [-5.53, -11.91, 35.51], [-5.46, -10.24, 34.46], [-8.36, -10.35, 34.53], [-7.08, -7.83, 34.48], [-6.97, -9.52, 33.4], [-8.46, -7.04, 33.14], [-5.6, -8.67, 32.25], [-6.94, -11.05, 32.11], [-8.42, -8.77, 32.34], [-5.52, -11.91, 31.24], [-2.84, -7.03, 44.65], [-11.35, -10.22, 44.0], [-9.98, -7.88, 44.09], [-8.6, -10.28, 44.03], [-4.29, -4.7, 42.93], [-9.9, -9.4, 42.8], [-11.39, -8.73, 41.68], [-4.21, -6.24, 41.61], [-9.85, -6.26, 41.64], [-2.72, -7.04, 40.58], [-4.16, -4.64, 40.32], [-4.05, -7.81, 39.23], [-2.72, -5.5, 39.25], [-9.96, -7.81, 39.25], [-9.85, -9.48, 38.19], [-2.7, -7.05, 37.9], [-8.5, -8.72, 36.85], [-9.84, -11.03, 36.84], [-11.21, -8.72, 36.84], [-4.15, -4.63, 35.82], [-9.88, -9.48, 35.49], [-9.82, -7.78, 34.48], [-4.09, -7.92, 34.5], [-2.8, -5.43, 34.48], [-2.68, -7.09, 33.33], [-4.11, -4.61, 33.16], [-9.89, -6.24, 32.13], [-11.2, -8.65, 32.08], [-4.09, -6.29, 32.11], [-9.81, -9.55, 31.22], [-2.89, -2.18, 44.65], [-2.78, -5.37, 44.0], [-1.41, -3.03, 44.09], [-8.64, -5.43, 44.03], [-8.53, -11.97, 42.93], [-9.94, -4.55, 42.8], [-2.82, -3.88, 41.68], [-4.26, -1.39, 41.61], [-1.28, -1.42, 41.64], [-2.76, -2.19, 40.58], [-8.4, -11.92, 40.32], [-4.1, -2.97, 39.23], [-2.76, -0.65, 39.25], [-1.39, -2.96, 39.25], [-9.9, -4.63, 38.19], [-2.75, -2.2, 37.9], [-8.54, -3.87, 36.85], [-9.89, -6.18, 36.84], [-2.64, -3.88, 36.84], [-8.4, -11.9, 35.82], [-9.9, -4.65, 35.49], [-1.18, -2.96, 34.47], [-4.13, -3.08, 34.52], [-2.84, -0.56, 34.5], [-2.7, -2.25, 33.42], [-8.37, -11.89, 33.17], [-1.36, -1.35, 32.23], [-2.67, -3.79, 32.2], [-4.14, -1.5, 32.34], [-9.76, -4.53, 31.31], [-7.17, -4.61, 44.65], [-7.07, -7.79, 44.0], [-5.7, -5.45, 44.09], [-4.32, -7.86, 44.03], [-8.61, -2.27, 42.93], [-5.61, -6.98, 42.8], [-7.11, -6.3, 41.68], [-8.54, -3.81, 41.61], [-5.56, -3.84, 41.64], [-7.05, -4.62, 40.58], [-8.49, -2.22, 40.32], [-8.38, -5.39, 39.23], [-7.04, -3.07, 39.25], [-5.67, -5.38, 39.25], [-5.57, -7.05, 38.19], [-7.03, -4.62, 37.9], [-4.22, -6.29, 36.85], [-5.56, -8.61, 36.84], [-6.93, -6.3, 36.84], [-8.47, -2.19, 35.82], [-5.58, -7.07, 35.49], [-5.52, -5.38, 34.46], [-8.4, -5.49, 34.47], [-7.11, -2.97, 34.45], [-6.97, -4.62, 33.36], [-8.41, -2.09, 33.15], [-5.58, -3.88, 32.1], [-7.01, -6.2, 32.13], [-8.34, -3.8, 32.14], [-5.55, -7.06, 31.32], [-11.41, -11.88, 44.65], [-7.11, -2.94, 44.0], [-5.74, -0.61, 44.09], [-4.36, -3.01, 44.03], [-4.24, -9.54, 42.93], [-5.66, -2.13, 42.8], [-7.15, -1.45, 41.68], [-4.17, -11.09, 41.61], [-9.8, -11.11, 41.64], [-11.29, -11.89, 40.58], [-4.12, -9.49, 40.32], [-8.42, -0.54, 39.23], [-11.29, -10.35, 39.25], [-5.72, -0.53, 39.25], [-5.61, -2.2, 38.19], [-11.27, -11.9, 37.9], [-4.26, -1.44, 36.85], [-5.6, -3.76, 36.84], [-6.97, -1.45, 36.84], [-4.1, -9.47, 35.8], [-5.62, -2.2, 35.5], [-5.59, -0.51, 34.47], [-8.45, -0.61, 34.53], [-11.37, -10.26, 34.44], [-11.27, -11.95, 33.31], [-4.05, -9.44, 33.14], [-9.81, -11.14, 32.15], [-6.95, -1.36, 32.02], [-4.08, -11.13, 32.1], [-5.53, -2.23, 31.26]], "largest_force_eV_per_A": 0.056}, "notes_on_the_results": {"warnings": ["The joined cell has rearranged, moving an atom of Se in As₂Se₃ by 1.5 Å, and another search could end elsewhere.", "The crystals have begun to react or mix, and the values include that. These atoms have lost at least half of their shortest bonds to their own crystal, and are bonded to the other: 1 Se of As₂Se₃ (from As to Ti)."]}, "run_times": ["structure search with the learned potential PET-MAD and D3 (250 atoms): 669 s on 16 vCPUs (AMD EPYC).", "r²SCAN+rVV10 potentials and edges of a bulk crystal in our DFT code (20 atoms): 7 s on 16 vCPUs (AMD EPYC).", "HSE06 band edges of a bulk crystal in our DFT code (20 atoms): 35 s on 16 vCPUs (AMD EPYC).", "r²SCAN+rVV10 relaxation of a slab in our DFT code, 2 runs (100 to 250 atoms): 196 to 1,993 s each on 16 vCPUs (AMD EPYC).", "r²SCAN+rVV10 single point of a slab in our DFT code (250 atoms): 854 s on 60 vCPUs (Intel Xeon).", "r²SCAN+rVV10 single point of a slab in our DFT code, 2 runs (100 to 150 atoms): 186 to 283 s each on 16 vCPUs (AMD EPYC).", "r²SCAN+rVV10 relaxation of a slab in our DFT code (150 atoms): 1,157 s on 16 vCPUs (AMD EPYC)."]}